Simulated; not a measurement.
{"film": "amorphous In–Zn oxide (In:Zn = 1:5)", "defect": "an oxygen vacancy", "series": "Oxygen vacancies in amorphous In–Zn oxide (In:Zn = 1:5), from site to site", "method": "Plane-wave PAW DFT in our DFT code, at the one k-point (¼, ¼, ¼) and at the film's own fixed lattice. r²SCAN found the structures, with the middle of a smooth cutoff at 330 eV in the searches and then at 540 eV. HSE06, DD-PBE0 and HISS are single points at those structures, at 510 eV. DD-PBE0 has 1/ε∞ = 0.253 of exact exchange, by the film's calculated ε∞, and HISS is a double range-separated hybrid. An even number of electrons was relaxed without spin, and then tested for a lower magnetic state in r²SCAN, but in the hybrids only at saddles with a narrow gap. \"HSE06, relaxed\" is no single point, but has each structure converged again in HSE06. At each charge DFT relaxed starting structures about the site, and for a full shell that stayed there a learned potential proposed more. The lowest form at the site was taken, which needn't be the lowest in the cell. Where hops were searched, it then settled, step by step, into any lower minimum that it reaches with its electrons kept, either over less than 0.2 eV or, if that minimum is no hop away, by a way no higher than its lowest hop. Values are for the settled form unless they say otherwise. A vacancy lies at that O site of the perfect film which is left over when all O are matched to those by the least movement, so it can move while trapped electrons stay on some of the same metals. An ionised one often settles at another site, and its main level then includes that move. Annealing, which wasn't done, would let an ionised one find lower sites and the glass close up further about it, and so raise its levels. A hop moves an O or H by over 1.5 Å to another site, or changes what an H is bonded to. It keeps any trapped electrons at every minimum and saddle on its way, and in r²SCAN has a barrier back of at least 0.15 eV. Its barrier is r²SCAN's highest saddle over the start, with no zero-point energy or correction for images. Where it has several, those within 0.1 eV of that one were tested too, and some lower ones, as where its prefactor is large. Its rate adds the waiting time over any of them that lengthens the wait by a quarter or more in some method. An untested one may still be the slowest. A rate is along that one way, and counts no time in any minimum but the start. A hop's end may fall further. A single hop may be undone, so these aren't the activation energies of diffusion. Climbing-image nudged elastic bands (NEBs) ran towards the likeliest neighbouring minima. A saddle was sought at each hump, and any that converged was relaxed down both sides, until saddles, or NEBs with no hump, joined the two ends, or a few rounds had run. The lowest hops found are given, with each sort of end in turn. Rates are from harmonic transition-state theory with quantum modes and no thermal expansion, times Skodje and Truhlar's tunnelling factor for a parabolic barrier. A prefactor is one saddle's rate divided by exp(−barrier/kT), so it includes the zero-point energy, which the barrier leaves out. Every method's rate has r²SCAN's prefactor, in which any other mode within 15 cm⁻¹ of zero counts as 15. The modes are the whole cell's, at the lower cutoff. Structures and charges are r²SCAN's. In, Ga and Zn count as bonded to O within 2.65, 2.35 and 2.5 Å, and to H within 2.45, 2.2 and 2.25. A bond to O is broken or made if it passes that by 0.15 Å on both sides. Coordinates are in Å from the O, the vacant site, the H or the middle of two H.", "film's_making": "The film is modelled by 6 cubic, periodic and stoichiometric cells of 150 atoms, with no surface and no hydrogen of their own. A learned potential cooled each from a melt, at 30 K/ps from 1,900 to 700 K, at no pressure. Most compositions were cooled more slowly, but those like this one then tend to crystallise. 2 more of this film's cells were dropped for beginning to crystallise. r²SCAN relaxed the cells to zero pressure, though a cube keeps a shear stress of about 1 GPa, and aged them: it put a vacancy (neutral, and +2) or a proton at each O, or a hydride beside each metal atom, relaxed, undid that and relaxed again, and kept any form that was over 0.04 eV lower with no O–O or metal–metal bond. A wider search can still find lower ones. A sputtered or ALD film isn't made so, and its structure may differ.", "known_errors": "At 34 sites r²SCAN's search was repeated with twice the effort and another seed. Of their 50 lowest barriers, 37 stayed within 0.05 eV. The rest moved by a median of 24%, and three several-fold, mostly as the defect began in another form. At the full cutoff and with opposite finite differences, 12 hops' r²SCAN prefactors moved by 0.08 of a decade (root mean square; 20%), but the harmonic approximation itself wasn't tested. Converged again in cells eight times as large, in r²SCAN at the lower cutoff, 61 barriers moved by 0.10 eV (root mean square; 12% of their mean), and most where the defect rearranges the film widely. Nine more had saddles whose filled level lay over r²SCAN's conduction edge or within 0.3 eV of it, and at least four of those ionised. Even with their electrons kept at the defect, the nine fell by 25% on average (17% in HSE06 at those structures), and two by over 75%. At the same structures, 31 r²SCAN barriers differed in VASP by 0.05 eV (root mean square; 6%). Against the RPA at the same structures, 36 barriers of defects with H were on average 12% lower in r²SCAN, and 7 to 8% in HSE06 and DD-PBE0, while HISS's scattered by 12%. For 24 of bare vacancies, the root mean square difference was 5% in HSE06 and DD-PBE0, 10% in r²SCAN and 14% in HISS. ", "lab_check": "We found no measured barrier or rate that is known to be this defect's, so these values are unchecked. Models of films' anneals and transistors' drift that were built on like calculations have missed their tests against measurements.", "cell": {"atoms": "In12 Zn60 O78", "side_Å": 12.24, "film's_density_g/cm³": 5.92}, "site": "cell 3, site 145 (InZn3), an O that was chosen at random, apart from its cell's others", "charges": [{"charge": "+2", "start": {"vacant_O_site_in_the_perfect_film,_which_isn't_the_chosen_one": {"its_metals_(and_how_many_O_each_has)": "Zn at 1.84 Å (4 O), Zn at 1.98 Å (4 O), Zn at 2.05 Å (5 O), In at 2.16 Å (6 O)", "Bader_charge_e": -1.29, "electron's_potential_energy_over_the_mean_at_O_eV": 0.56}}, "search": "21 relaxations at neighbouring places, 59 NEBs and 57 saddles, after pooling with another search in this cell", "hops": [{"hop": "the vacancy moves", "saddles_on_the_way": 7, "at_the_highest": "a rearrangement on the way", "film's_change": {"furthest_move": "O by 1.84 Å", "move_over_0.5_Å": "5 O and 5 Zn", "bonds_broken": "1 In–O and 8 Zn–O", "bonds_made": "1 In–O and 8 Zn–O"}, "saddle": {"its_unstable_mode_moves_most": "Zn", "moving_O's_metals": "Zn at 2.00 Å (4 O), Zn at 2.06 Å (4 O), Zn at 2.20 Å (5 O), In at 2.21 Å (6 O)", "atoms_within_3.5_Å_of_the_moving_O_xyz": "O 0.00 0.00 0.00; Zn -1.09 -1.64 0.32; Zn 0.62 0.72 1.83; Zn -1.92 1.07 -0.04; In 0.29 0.86 -2.01; Zn 1.64 -2.01 0.50; O -1.26 1.12 2.19; O -1.92 0.84 -2.07; O 1.33 2.51 1.14; O 0.51 -1.30 -2.74; O 0.16 -3.12 -0.09; O -1.03 -1.98 2.32; O -2.75 -1.79 -0.76; O 2.96 -1.53 -0.76; O 0.20 2.97 -1.74", "imaginary_wavenumber_cm⁻¹": 72}, "end": {"metals_about_the_emptied_site": "Zn4"}, "end_over_the_start_eV": {"r²SCAN": 0.42, "HSE06": 0.45, "DD-PBE0": 0.45, "HISS": 0.48, "HSE06, relaxed": 0.45}, "barrier_eV": {"r²SCAN": 0.66, "HSE06": 0.7, "DD-PBE0": 0.7, "HISS": 0.79, "HSE06, relaxed": 0.7}, "barrier's_range_across_methods": {"eV": 0.14, "percent_of_their_mean": 19}, "zero-point_change_eV": -0.02, "other_saddles_that_slow_it": [{"over_r²SCAN's_highest_eV": {"r²SCAN": -0.09, "HSE06": -0.11, "DD-PBE0": -0.12, "HISS": -0.18}, "imaginary_wavenumber_cm⁻¹": 63, "zero-point_change_eV": 0.01, "prefactor_THz": {"100 °C": 0.66, "250 °C": 0.71, "400 °C": 0.74}}], "rates": {"100 °C": {"prefactor_THz": 8.1, "log10_of_the_rate_per_second": {"r²SCAN": 3.8, "HSE06": 3.3, "DD-PBE0": 3.3, "HISS": 2.2, "HSE06, relaxed": 3.3}, "range_in_decades": 1.6}, "250 °C": {"prefactor_THz": 7.8, "log10_of_the_rate_per_second": {"r²SCAN": 6.2, "HSE06": 5.9, "DD-PBE0": 5.9, "HISS": 5.2, "HSE06, relaxed": 5.9}, "range_in_decades": 1.0}, "400 °C": {"prefactor_THz": 7.6, "log10_of_the_rate_per_second": {"r²SCAN": 7.5, "HSE06": 7.3, "DD-PBE0": 7.2, "HISS": 6.8, "HSE06, relaxed": 7.2}, "range_in_decades": 0.7}}, "notes": ["Its rates count the other saddle given too, while the barrier and the prefactor beside them are those of r²SCAN's highest alone. A height over it is from single points at both saddles, as the search left them, with spin tested only at a narrow gap. Relaxed HSE06 takes HSE06's."]}, {"hop": "the vacancy moves", "saddles_on_the_way": 9, "film's_change": {"furthest_move": "O by 2.75 Å", "move_over_0.5_Å": "5 O and 7 Zn", "bonds_broken": "1 In–O and 13 Zn–O", "bonds_made": "1 In–O and 10 Zn–O"}, "saddle": {"its_unstable_mode_moves_most": "O", "moving_O's_metals": "Zn at 1.82 Å (3 O), Zn at 1.92 Å (5 O), Zn at 2.14 Å (5 O)", "atoms_within_3.5_Å_of_the_moving_O_xyz": "O 0.00 0.00 0.00; Zn -0.30 1.25 -1.28; Zn 0.19 -0.21 1.90; Zn -0.33 -2.11 -0.21; O -2.16 -1.50 -0.73; O 0.22 -2.28 1.64; O 0.17 1.91 2.16; O 1.48 -2.26 -1.06; Zn -2.90 0.13 -0.06; Zn 0.61 -1.27 -2.54; Zn 2.79 -1.05 -0.45; O -0.69 0.32 -2.96; O -1.73 -0.63 2.95; Zn 1.85 2.60 1.42; O 0.23 3.00 -1.77", "imaginary_wavenumber_cm⁻¹": 92}, "end": {"metals_about_the_emptied_site": "Zn4"}, "end_over_the_start_eV": {"r²SCAN": 0.79, "HSE06": 0.68, "DD-PBE0": 0.68, "HISS": 0.42, "HSE06, relaxed": 0.68}, "barrier_eV": {"r²SCAN": 1.47, "HSE06": 1.5, "DD-PBE0": 1.5, "HISS": 1.42, "HSE06, relaxed": 1.5}, "barrier's_range_across_methods": {"eV": 0.08, "percent_of_their_mean": 6}, "zero-point_change_eV": 0.07, "rates": {"100 °C": {"prefactor_THz": 0.073, "log10_of_the_rate_per_second": {"r²SCAN": -9.0, "HSE06": -9.4, "DD-PBE0": -9.4, "HISS": -8.3, "HSE06, relaxed": -9.4}, "range_in_decades": 1.1}, "250 °C": {"prefactor_THz": 0.1, "log10_of_the_rate_per_second": {"r²SCAN": -3.2, "HSE06": -3.5, "DD-PBE0": -3.4, "HISS": -2.7, "HSE06, relaxed": -3.4}, "range_in_decades": 0.8}, "400 °C": {"prefactor_THz": 0.12, "log10_of_the_rate_per_second": {"r²SCAN": 0.1, "HSE06": -0.2, "DD-PBE0": -0.1, "HISS": 0.5, "HSE06, relaxed": -0.1}, "range_in_decades": 0.6}}}, {"hop": "the vacancy moves", "saddles_on_the_way": 4, "film's_change": {"furthest_move": "O by 2.80 Å", "move_over_0.5_Å": "6 O and 8 Zn", "bonds_broken": "3 In–O and 8 Zn–O", "bonds_made": "2 In–O and 8 Zn–O"}, "saddle": {"its_unstable_mode_moves_most": "O", "moving_O's_metals": "Zn at 1.93 Å (3 O), In at 2.02 Å (6 O), Zn at 2.04 Å (5 O)", "atoms_within_3.5_Å_of_the_moving_O_xyz": "O 0.00 0.00 0.00; Zn 0.44 1.85 -0.32; In -1.26 -1.20 1.03; Zn 1.72 -0.87 -0.67; O 2.19 1.15 -0.29; O -0.77 -2.60 -0.64; O -2.90 0.29 -0.04; Zn -2.30 1.71 -1.08; O 2.50 -1.50 1.06; In 2.48 0.62 1.79; O 1.29 -1.28 -2.54; O -1.75 0.06 2.67; In -0.80 -1.77 -2.59; O -0.92 3.04 -0.84", "imaginary_wavenumber_cm⁻¹": 104}, "end": {"metals_about_the_emptied_site": "In2Zn2"}, "end_over_the_start_eV": {"r²SCAN": 0.03, "HSE06": 0.01, "DD-PBE0": 0.01, "HISS": -0.01, "HSE06, relaxed": 0.01}, "barrier_eV": {"r²SCAN": 1.48, "HSE06": 1.48, "DD-PBE0": 1.49, "HISS": 1.52, "HSE06, relaxed": 1.48}, "barrier's_range_across_methods": {"eV": 0.04, "percent_of_their_mean": 3}, "zero-point_change_eV": 0.04, "rates": {"100 °C": {"prefactor_THz": 0.55, "log10_of_the_rate_per_second": {"r²SCAN": -8.3, "HSE06": -8.3, "DD-PBE0": -8.4, "HISS": -8.8, "HSE06, relaxed": -8.2}, "range_in_decades": 0.6}, "250 °C": {"prefactor_THz": 0.68, "log10_of_the_rate_per_second": {"r²SCAN": -2.4, "HSE06": -2.5, "DD-PBE0": -2.5, "HISS": -2.8, "HSE06, relaxed": -2.4}, "range_in_decades": 0.4}, "400 °C": {"prefactor_THz": 0.75, "log10_of_the_rate_per_second": {"r²SCAN": 0.8, "HSE06": 0.8, "DD-PBE0": 0.7, "HISS": 0.5, "HSE06, relaxed": 0.8}, "range_in_decades": 0.3}}}]}, {"charge": "0", "start": {"vacant_O_site_in_the_perfect_film": {"its_metals_(and_how_many_O_each_has)": "Zn at 2.02 Å (4 O), Zn at 2.04 Å (4 O), Zn at 2.05 Å (4 O), In at 2.30 Å (6 O)", "Bader_charge_e": -1.27, "electron's_potential_energy_over_the_mean_at_O_eV": -0.16}, "trapped_electrons": {"of_the_highest_filled_level": "Zn with 3 O has 18% (and gains 0.62 e), Zn with 3 O has 13% (and gains 0.37 e)", "closest_of_those_metals": "Zn–Zn at 2.44 Å, against 2.99 in the perfect film"}}, "search": "14 relaxations at neighbouring places, 35 NEBs and 34 saddles", "ionising": "It can give electrons to the conduction band. In r²SCAN the lowest such way found has its top 0.30 eV over the start. That is only an upper bound, and has no rate, since the band lies well over its true edge at this k-point.", "hops": "None with a converged saddle and its electrons trapped all the way was found within about 3.5 eV, which doesn't show that there is none.", "notes": ["Its first way out only rearranged the O about it, while its electrons stayed on the same two metals. The search went on past such minima, and counted them as its own site."]}], "note_on_the_runs": "A run of rough relaxations has up to four, with the time of all and the steps of the longest.", "run_times": ["rough r²SCAN relaxations of a search, in our DFT code, 11 runs (149 atoms): 123 to 1,216 s each on 4 vCPUs (AMD EPYC, Intel Xeon).", "rough r²SCAN bands, with their saddles and descents, in our DFT code, 44 runs (149 atoms): 65 to 2,930 s each on 8 vCPUs (AMD EPYC, AMD EPYC 9755, Intel Xeon).", "rough r²SCAN bands, with their saddles and descents, in our DFT code, 48 runs (149 atoms): 113 to 3,736 s each on 4 vCPUs (AMD EPYC, Intel Xeon).", "a rough r²SCAN saddle and its descents, in our DFT code, 10 runs (149 atoms): 233 to 464 s each on 4 vCPUs (AMD EPYC 9755, Intel Xeon).", "r²SCAN saddle search and single point, in our DFT code, 4 runs (149 atoms): 232 to 354 s each on 8 vCPUs (AMD EPYC, AMD EPYC 9755, Intel Xeon).", "single points in HSE06, DD-PBE0, HISS, with the search for lower states, in our DFT code, 6 runs (149 atoms): 34 to 46 s each on one H100.", "HSE06 saddle search and single point, in our DFT code, 3 runs (149 atoms): 22 to 26 s each on one H100.", "r²SCAN relaxation and single point, in our DFT code, 3 runs (149 atoms): 135 to 279 s each on 8 vCPUs (AMD EPYC, AMD EPYC 9755).", "HSE06 relaxation and single point, in our DFT code, 3 runs (149 atoms): 18 to 22 s each on one H100.", "the whole cell's rough r²SCAN force constants, by finite differences, in our DFT code, 5 runs (149 atoms): 123 to 171 s each on one H100.", "rough r²SCAN bands, with their saddles and descents, in our DFT code, 2 runs (149 atoms): 12 to 23 s each on one H100.", "single points in r²SCAN, HSE06, DD-PBE0, HISS, with the search for lower states, in our DFT code, 2 runs (149 atoms): 40 to 48 s each on one H100."]}